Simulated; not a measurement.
{"series": "Ordered monolayers: R = phenyl; bare Pt(111); 4.28 molecules per nm²", "what_changes": "the head", "about": "These values are gathered from the members' own records, and the series may have further members that aren't given here. A pair of members is compared in the methods that have both. The methods disagree on it if two put it in opposite orders, each by more than any stated margin, and it's otherwise too close to tell if one is within that margin. Signs are counted likewise. A percentage is null where the mean size is within the margin. Agreement between methods doesn't show that they're right.", "quantities": [{"quantity": "the energy of the equation, per molecule, in eV", "methods_and_checks": ["Plane-wave PAW DFT in VASP 6.6.1, at 0 K with no vibrations. rev-vdW-DF2 relaxed the structures, and r²SCAN+rVV10, optB88-vdW and BEEF-vdW are single points on those. These calculations missed our marks against measured monolayers, as their changes of work function are off by 69 to 87%, mostly too negative, and their energies are unchecked. A second, harder search of 55 random layers found a packing over 0.1 eV lower for 3 of them, by up to 0.3 eV (16%). It moved their changes of work function, which depend strongly on the packing, by about 0.14 eV (12%) on average, and by up to 1.6 eV."], "members": [{"member": "R–COOH → RCOO* + ½ H₂", "note": "This layer is overcrowded: in rev-vdW-DF2 that of 3.75 per nm², at -0.72 eV a molecule, is lower even per area.", "rev-vdW-DF2": -0.59, "r²SCAN+rVV10": -0.78, "optB88-vdW": -0.77, "BEEF-vdW": -0.15}, {"member": "R–C≡CH → RCC* + ½ H₂", "rev-vdW-DF2": -1.63, "r²SCAN+rVV10": -1.91, "optB88-vdW": -1.55, "BEEF-vdW": -0.94}, {"member": "R–NH₂ → RNH₂*", "note": "This layer is overcrowded: in rev-vdW-DF2 that of 3.75 per nm², at -1.44 eV a molecule, is lower even per area. Not every molecule has a bond to the face, going by distances. A ring has leant over, and binds the metal through its own carbons, so its values are unlike an upright layer's, which in BEEF-vdW is often the lower.", "rev-vdW-DF2": -1.25, "r²SCAN+rVV10": -1.43}, {"member": "R–OH → RO* + ½ H₂", "note": "This layer is overcrowded: in rev-vdW-DF2 that of 3.75 per nm², at -0.69 eV a molecule, is lower even per area. Not every molecule has a bond to the face, going by distances. A ring has leant over, and binds the metal through its own carbons, so its values are unlike an upright layer's, which in BEEF-vdW is often the lower. A run with spin in rev-vdW-DF2, on the relaxations' k-points, kept 0.7 μB a cell, which the values leave out.", "rev-vdW-DF2": -0.31, "r²SCAN+rVV10": -0.4, "optB88-vdW": -0.32, "BEEF-vdW": 0.27}, {"member": "R–PO(OH)₂ → RPO₃* + H₂", "rev-vdW-DF2": -0.21, "r²SCAN+rVV10": -0.44, "optB88-vdW": -0.39, "BEEF-vdW": 0.43}, {"member": "R–PO(OH)₂ → RPO₃H* + ½ H₂", "note": "This layer is overcrowded: in rev-vdW-DF2 that of 3.75 per nm², at -1.36 eV a molecule, is lower even per area.", "rev-vdW-DF2": -1.13, "r²SCAN+rVV10": -1.36, "optB88-vdW": -1.35, "BEEF-vdW": -0.52}, {"member": "R–SH → RS* + ½ H₂", "rev-vdW-DF2": -1.64, "r²SCAN+rVV10": -1.82, "optB88-vdW": -1.68, "BEEF-vdW": -1.05}, {"member": "R–SO₃H → RSO₃* + ½ H₂", "note": "This layer is overcrowded: in rev-vdW-DF2 that of 3.75 per nm², at -0.84 eV a molecule, is lower even per area. One of the face's Pt has moved by 1.0 Å under the layer, and the values include that change of the face.", "rev-vdW-DF2": -0.72, "r²SCAN+rVV10": -1.02, "optB88-vdW": -0.99, "BEEF-vdW": -0.24}]}, {"quantity": "the change of work function, in eV", "methods_and_checks": ["Plane-wave PAW DFT in VASP 6.6.1, at 0 K with no vibrations. rev-vdW-DF2 relaxed the structures, and r²SCAN+rVV10, optB88-vdW and BEEF-vdW are single points on those. These calculations missed our marks against measured monolayers, as their changes of work function are off by 69 to 87%, mostly too negative, and their energies are unchecked. A second, harder search of 55 random layers found a packing over 0.1 eV lower for 3 of them, by up to 0.3 eV (16%). It moved their changes of work function, which depend strongly on the packing, by about 0.14 eV (12%) on average, and by up to 1.6 eV."], "members": [{"member": "R–COOH → RCOO* + ½ H₂", "note": "This layer is overcrowded: in rev-vdW-DF2 that of 3.75 per nm², at -0.72 eV a molecule, is lower even per area.", "rev-vdW-DF2": -2.23, "r²SCAN+rVV10": -2.25, "optB88-vdW": -2.19, "BEEF-vdW": -2.07}, {"member": "R–C≡CH → RCC* + ½ H₂", "rev-vdW-DF2": -2.58, "r²SCAN+rVV10": -2.61, "optB88-vdW": -2.52, "BEEF-vdW": -2.41}, {"member": "R–NH₂ → RNH₂*", "note": "This layer is overcrowded: in rev-vdW-DF2 that of 3.75 per nm², at -1.44 eV a molecule, is lower even per area. Not every molecule has a bond to the face, going by distances. A ring has leant over, and binds the metal through its own carbons, so its values are unlike an upright layer's, which in BEEF-vdW is often the lower.", "rev-vdW-DF2": -2.85, "r²SCAN+rVV10": -2.89, "BEEF-vdW": -2.72}, {"member": "R–OH → RO* + ½ H₂", "note": "This layer is overcrowded: in rev-vdW-DF2 that of 3.75 per nm², at -0.69 eV a molecule, is lower even per area. Not every molecule has a bond to the face, going by distances. A ring has leant over, and binds the metal through its own carbons, so its values are unlike an upright layer's, which in BEEF-vdW is often the lower. A run with spin in rev-vdW-DF2, on the relaxations' k-points, kept 0.7 μB a cell, which the values leave out."}, {"member": "R–PO(OH)₂ → RPO₃* + H₂", "rev-vdW-DF2": -1.81, "r²SCAN+rVV10": -1.71, "optB88-vdW": -1.75, "BEEF-vdW": -1.59}, {"member": "R–PO(OH)₂ → RPO₃H* + ½ H₂", "note": "This layer is overcrowded: in rev-vdW-DF2 that of 3.75 per nm², at -1.36 eV a molecule, is lower even per area.", "rev-vdW-DF2": -2.19, "r²SCAN+rVV10": -2.17, "optB88-vdW": -2.14, "BEEF-vdW": -2.0}, {"member": "R–SH → RS* + ½ H₂", "rev-vdW-DF2": -2.23, "r²SCAN+rVV10": -2.23, "optB88-vdW": -2.18, "BEEF-vdW": -2.05}, {"member": "R–SO₃H → RSO₃* + ½ H₂", "note": "This layer is overcrowded: in rev-vdW-DF2 that of 3.75 per nm², at -0.84 eV a molecule, is lower even per area. One of the face's Pt has moved by 1.0 Å under the layer, and the values include that change of the face.", "rev-vdW-DF2": -2.85, "optB88-vdW": -2.8, "BEEF-vdW": -2.62}]}]}